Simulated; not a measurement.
{"property": "migration barrier, by several methods", "host": "C", "host_structure": "diamond-cubic", "defect": "interstitial Au", "charge": 1, "unpaired_electrons": 0, "definition": "The highest point of the lowest path that was found on which the guest can travel without end in at least one direction, counted from the defect's lowest form (a form is a relaxed local minimum), at a fixed charge and spin. As for diffusion in equilibrium, the path needn't pass through that form, though a guest that starts there has to get out of it first. The guest may take a host atom's site while that atom stays beside it (within 3.3 Å for the lowest form, unless the path has a lower one, and about 4.7 Å on the way, or 0.3 Å more in the larger cell). It leaves out the energy to form the defect, and any trapping at others. That path is r²SCAN's, for travel in all three dimensions. A rough first look in r²SCAN tried the charges +3, +1, 0 and −1. This one was taken as the lowest of those over part of the gap. It needn't be the stable one at a given Fermi level.", "in_every_method": "The structures are r²SCAN's, in fixed supercells on the host's r²SCAN lattice, and the other methods' values are at those. A method shares the doubts of those that it builds on. There is no zero-point, thermal or spin–orbit term, and the two functionals have no added dispersion term. The values are for supercells with no spin polarisation, and a state with opposite moments on two parts of the defect can be lower. A charged cell has a uniform background, and no correction, which would nearly cancel in a barrier.", "check_against_measurements": "The measured barriers were of guests and vacancies, mostly in silicon, all under 2.1 eV, and none of a halogen. RPA+ and CCSD(T) came no nearer than r²SCAN. The search can miss a lower form or path, which no later method would mend, and a measured barrier can include trapping or be along a harder direction.", "methods": [{"method": "r²SCAN", "program": "dft", "how": "Plane-wave PAW DFT, on the host's r²SCAN lattice, with the supercell fixed and all atoms free. Forms were relaxed from many starts and joined by climbing-image elastic bands, in r²SCAN at 420 eV, in 128 sites with one mean-value k-point. The search then went on from its low forms and hops in 432 sites with the Γ point. In all it took 295 relaxations and 436 bands in r²SCAN. r²SCAN's barrier is from single points on the deciding structures, at 520 eV with one mean-value k-point. Those runs were made earlier, and aren't among the times below.", "known_error": "It missed 20 measured barriers in covalent semiconductors by 0.11 eV on average (at worst 0.75 too low).", "barrier_eV": 5.06}, {"method": "HSE06", "program": "dft", "how": "r²SCAN's value, plus the change from r²SCAN to HSE06 in self-consistent single points, in 128 sites at 520 eV with one mean-value k-point.", "known_error": "It missed 20 measured barriers in covalent semiconductors by 0.14 eV on average (at worst 0.76 too low).", "barrier_eV": 5.05}, {"method": "RPA+ on r²SCAN's orbitals", "program": "dft", "how": "r²SCAN's value, plus the change from r²SCAN to exact exchange with random-phase correlation and a local short-range correction, evaluated once on r²SCAN's orbitals. That is for the whole cell of 128 sites at 500 eV, without the cores' correlation, at the one k-point (½, ½, 0).", "known_error": "It missed 19 measured barriers in covalent semiconductors by 0.11 eV on average (at worst 0.78 too low). Another k-point moved its change by up to 0.24 eV in a test with a small gap, and by 0.03 or less in four others.", "barrier_eV": 5.05, "each_run_with_its_scf": ["19.0 minutes on 32 vCPUs, with 24 GiB", "17.7 minutes on 32 vCPUs, with 24 GiB"]}, {"method": "RPA+ on HSE06's orbitals", "program": "dft", "how": "HSE06's value, plus the change from HSE06 to exact exchange with random-phase correlation and a local short-range correction, evaluated once on HSE06's orbitals. That is for the whole cell of 128 sites at 500 eV, without the cores' correlation, at the one k-point (½, ½, 0).", "known_error": "It missed 20 measured barriers in covalent semiconductors by 0.11 eV on average (at worst 0.77 too low). Other k-points moved its change by up to 0.05 eV in five hops in Si and Ge.", "barrier_eV": 5.07, "each_run_with_its_scf": ["19.8 minutes on 32 vCPUs, with 30 GiB", "21.6 minutes on 32 vCPUs, with 30 GiB"]}, {"method": "CCSD(T) embedded in RPA+", "program": "dft", "how": "The value in RPA+ on HSE06's orbitals, plus the change when coupled cluster with singles, doubles and perturbative triples replaces it for a region around the defect, in the same cell and at the same k-point. It keeps about 8 to 11 virtual natural orbitals for each occupied one, with an MP2 correction for more. The rest of the crystal stays in RPA+.", "known_error": "It missed 20 measured barriers in covalent semiconductors by 0.11 eV on average (at worst 0.73 too low). A larger region or more virtual orbitals moved it by up to 0.03 eV in five simple closed-shell hops.", "why_null": "It wasn't run, since a region of whole shells, with all the nearest neighbours of the atoms that change, would have over about 48 occupied orbitals, the limit that was set for these machines' memory.", "barrier_eV": null}], "structures": {"about": "r²SCAN's places in the smaller cell, in Å, of the atoms near the change, at the minimum and then at the saddle, where like atoms are paired by nearness. The saddle needn't lie beside the minimum, so the arrows needn't show a single hop, and an atom's periodic image may be nearer to the guest than the place that is shown.", "unit_cell_ang": [[3.56, 0.0, 0.0], [0.0, 3.56, 0.0], [0.0, 0.0, 3.56]], "supercell_ang": [[0.0, 7.12, 7.12], [7.12, 0.0, 7.12], [7.12, 7.12, 0.0]], "atoms": ["Au 0.00 0.00 0.00 → -0.12 -0.05 -0.17", "C -0.58 -1.75 -1.53 → 0.21 -2.39 -0.45", "C -1.34 -1.32 0.65 → -0.71 -1.84 0.36", "C -1.54 -1.75 -0.58 → -1.92 -1.42 0.09", "C 0.65 -1.33 -1.35 → 0.24 -1.55 -1.74", "C 1.27 -2.43 -0.57 → 1.52 -2.29 -0.68", "C -0.57 -2.43 1.27 → -0.49 -2.64 1.44", "C -2.60 -2.56 -0.88 → -2.56 -2.40 -0.76", "C -0.89 -2.55 -2.61 → -0.68 -2.44 -2.51", "C -2.46 -0.60 1.25 → -2.55 -0.63 1.13", "C 0.24 -3.29 0.24 → 0.10 -3.63 0.37", "C 1.24 1.25 -0.79 → 1.20 1.24 -0.79", "C -0.79 1.25 1.24 → -0.77 1.22 1.19", "C 1.26 -0.77 1.26 → 1.24 -0.74 1.21", "C -1.69 -3.47 -1.69 → -1.59 -3.32 -1.56", "C -1.64 0.30 -1.64 → -1.61 0.36 -1.59", "C 0.30 -1.57 2.12 → 0.37 -1.62 2.15", "C -0.68 -4.20 -0.69 → -0.76 -4.32 -0.62", "C -3.43 -1.54 -1.65 → -3.40 -1.52 -1.61", "C -1.65 -1.54 -3.43 → -1.56 -1.52 -3.34", "C -1.60 0.31 2.11 → -1.57 0.23 2.01", "C -3.32 0.23 0.24 → -3.38 0.28 0.22", "C 2.13 -1.57 0.30 → 2.18 -1.46 0.26", "C 1.25 -0.61 -2.46 → 1.17 -0.65 -2.48", "C 2.04 -3.32 -1.54 → 2.09 -3.31 -1.55", "C -3.34 -3.31 0.21 → -3.36 -3.30 0.22", "C -3.34 -1.53 2.04 → -3.36 -1.54 2.02", "C -2.51 -0.63 -2.51 → -2.45 -0.62 -2.44", "C -1.54 -3.32 2.04 → -1.57 -3.35 2.09", "C -0.65 -0.63 2.95 → -0.64 -0.67 2.90", "C 0.21 -3.30 -3.34 → 0.22 -3.32 -3.35", "C -4.23 -0.66 -0.67 → -4.26 -0.63 -0.68", "C 0.25 2.06 -1.59 → 0.25 2.07 -1.60", "C -1.59 2.06 0.24 → -1.59 2.07 0.24", "C 2.11 0.30 -1.60 → 2.06 0.27 -1.59", "C 1.12 -4.21 1.12 → 1.16 -4.28 1.13", "C -0.65 1.13 -2.45 → -0.67 1.17 -2.47", "C -2.45 1.13 -0.65 → -2.48 1.18 -0.67", "C -4.22 -2.41 1.11 → -4.24 -2.43 1.11", "C -2.43 -2.43 2.92 → -2.45 -2.42 2.91", "C 0.24 0.22 -3.32 → 0.23 0.25 -3.33", "C 1.11 -4.18 -2.43 → 1.10 -4.18 -2.42", "C 2.02 0.26 2.02 → 2.02 0.25 2.02", "C 0.21 2.04 2.02 → 0.22 2.02 2.00", "C 2.02 2.04 0.21 → 2.01 2.03 0.21", "C -0.67 -0.66 -4.23 → -0.66 -0.64 -4.22", "C 0.22 -5.08 -1.55 → 0.21 -5.10 -1.54", "C -2.43 -4.18 1.10 → -2.46 -4.20 1.12", "C -0.66 2.92 -0.66 → -0.66 2.93 -0.67", "C 2.95 -0.63 -0.65 → 2.98 -0.58 -0.66", "C -1.54 -1.53 3.81 → -1.54 -1.54 3.79", "C 2.95 -2.45 1.14 → 2.97 -2.43 1.13", "C 2.04 -1.53 -3.34 → 2.03 -1.54 -3.36", "C 2.01 -3.33 2.01 → 2.04 -3.33 2.01", "C -5.12 -1.53 0.23 → -5.13 -1.53 0.22", "C 1.12 -2.41 -4.22 → 1.12 -2.43 -4.23", "C 2.91 -4.21 -0.66 → 2.93 -4.21 -0.66", "C 1.14 -2.45 2.95 → 1.20 -2.45 2.98"]}, "run_times": ["r²SCAN single point, in the DFT code, 3 runs (129 atoms): 8 to 10 s each on 16 vCPUs (AMD EPYC).", "HSE06 single point, in the DFT code, 2 runs (129 atoms): 29 to 30 s each on 16 vCPUs (AMD EPYC).", "RPA+ single point on r²SCAN's orbitals, in the DFT code, 2 runs (129 atoms): 1,066 to 1,140 s each on 32 vCPUs (AMD EPYC).", "RPA+ single point on HSE06's orbitals, in the DFT code, 2 runs (129 atoms): 1,189 to 1,295 s each on 32 vCPUs (AMD EPYC)."]}